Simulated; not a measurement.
{"reaction": "Ir(acac)(CO)2 + SiH2Cl2 → IrH(SiHCl2)(acac)(CO)2", "what": "Oxidative addition in the gas: the metal inserts into the Si–H bond of SiH2Cl2.", "abbreviations": {"acac": "acetylacetonate, C5H7O2"}, "about": "One reaction of two uncharged molecules in the gas. The first is a precursor for atomic layer or chemical vapour deposition, a fragment of one or the product of its earlier exchanges, and the other a co-reactant, etchant, by-product or radical that it may meet. Such reactions run where doses overlap, and are only analogues of those on a surface. The reaction was listed by rule, so the same pair may react faster in another way, and its molecules may never have been made. Each is taken as a monomer, though some, such as BH3 and many of Al's, dimerise. Formulas show which atoms are joined, and no multiple bonds.", "method": {"program": "PySCF 2.15.1, in Gaussian basis sets with density fitting. Elements beyond Kr have scalar-relativistic core potentials, and lighter ones no relativity.", "search": "The learned potential OrbMol-v2 searched each molecule's shapes, conformers and spins. It sought the path from random guesses with the bonds half made, and by drawing the free molecules together, and followed each saddle down on both sides. Isomers of one complex are taken to interconvert freely.", "structures": "The lowest few forms of each molecule and the lowest path's saddles were relaxed in ωB97X-D3(BJ), in def2-TZVP with def2-SVP on C and H. So were that path's intermediates, and the reactants' complex and the deepest one where the potential binds them by over 34 kJ/mol, in one whole spin. That functional also gave the harmonic vibrations (by finite differences), the dipoles, the Mayer bond orders and the Hirshfeld charges, whose free atoms are spherical, spin-restricted Hartree–Fock ones.", "energies": "Single points on those structures in def2-TZVPD, with no counterpoise correction. ωB97M-V is the main method, and each molecule has the spin that is lowest in it. Open shells are unrestricted, and so is a singlet saddle, pair's complex or molecule with a partly filled d shell, where ωB97X-D3(BJ) finds that lower. Those states were tested for stability only in that functional, from which the others start. The d⁰ molecules of Cr, Ru and Os were tested too, unless a doubt says otherwise, but are taken as open shells only where all four functionals prefer that by 8 kJ/mol or more, since exact exchange favours it. Other singlet molecules are restricted and untested. r²SCAN has no exact exchange, and usually puts barriers too low. Spin–orbit coupling is left out, but for the levels of free O, OH and halogen atoms, which are from separate first-order PBE0 runs in our DFT code.", "thermal_terms": "Ideal gases at 1 bar, of rigid rotors with unscaled harmonic vibrations, each in one conformer. The entropy of modes under about 100 cm⁻¹ is damped by Grimme's formula. All the methods share these terms.", "rates": "Transition-state theory from the free reactants over each saddle, with Eckart's tunnelling. That is in series with their meeting, as hard spheres 5 Å across, and with the products' parting, by detailed balance with such a meeting (or for a single product, with its falling apart at kT/h). They're forward rates, in the limit of high pressure, with any complex in a steady state. An error of 10 kJ/mol changes one eightfold at 300 °C. The shared entropies' error can be tenfold too, and isn't in the spread."}, "known_errors": ["Against measurements on small molecules, ωB97M-V missed three of our five marks. Its reaction enthalpies are off by 7 kJ/mol on average (8%) in 27 cases with no transition metal, which passed, and by 20 (24%) in 14 with one, which missed. Its 16 rates of abstraction are off threefold on average, which passed. Its 12 other rates are off twentyfold, and their changes between like cases by 106%, which missed. The worst are its only two of transition metals: Ti(NMe2)4 with NH3 is ten million times too slow, for no known reason, and Fe(CO)4 with H2, which changes spin, 20,000 times too fast. Its 20 activation energies are off by 7 kJ/mol (42%), which missed. In that order CCSD(T), which lacks that Ti case, is off by 6%, 16%, elevenfold, eightfold and 21%. Four more cases have no calculated rate. Nearly all the rates are of silanes and germanes, and none is of Mo, W, Ru, Rh or Ir, nor of an exchange between centres, a silylation, an addition to an oxo or a transfer of O.", "In 47 random cases with a rate, most of them small, a separate search from other random starts gave one over ten times higher in 1 (2%), by 300,000 times, and over ten times lower in 2.", "DFT refines only the potential's lowest saddle for a stage, unless that fails. "], "molecules": {"Ir(acac)(CO)2": {"spin": "singlet", "charges_e": ["Ir +0.09"], "dipole_D": 4.24, "symmetry_number": 2}, "SiH2Cl2": {"spin": "singlet", "reacting_bonds": ["Si–H 1.47 Å, order 0.94"], "charges_e": ["Si +0.35"], "dipole_D": 1.23, "symmetry_number": 2}, "IrH(SiHCl2)(acac)(CO)2": {"spin": "singlet", "reacting_bonds": ["Ir–Si 2.32 Å, order 0.94", "Ir–H 1.61 Å, order 0.82"], "charges_e": ["Ir +0.12"], "dipole_D": 5.78, "symmetry_number": 1}}, "the_parted_bond_in_the_product": "Si–H 2.62 Å, order 0.08", "reaction_enthalpy_at_298_K_kJ_mol": {"ωB97M-V": -62.1, "PW6B95-D3(BJ)": -40.7, "PBE0-D3(BJ)": -52.4, "r²SCAN-D4": -50.3, "range": "21.4 kJ/mol, 42% of their mean size", "signs": "agree"}, "of_which_zero_point_kJ_mol": 2.2, "reaction_entropy_at_298_K_J_mol_K": -158.9, "ωB97M-V_reaction_free_energy_at_1_bar_kJ_mol": {"100 °C": -1.7, "200 °C": 15.4, "300 °C": 32.6, "400 °C": 49.7}, "paths": [{"whole_spin": "singlet", "tries": 176, "path": "The lowest found. A lower one may exist.", "stages": [{"saddle_between": "the reactants' complex and the product, by descents on the potential, whose saddle is like this one", "imaginary_mode_cm-1": "147i", "enthalpy_over_the_free_reactants_at_298_K_kJ_mol": {"ωB97M-V": 46.4, "PW6B95-D3(BJ)": 50.3, "PBE0-D3(BJ)": 40.6, "r²SCAN-D4": 40.7, "range": "9.7 kJ/mol, 22% of their mean size", "signs": "agree"}, "of_which_zero_point_kJ_mol": 0.5, "entropy_at_298_K_J_mol_K": -172.5, "parting": ["Si–H 1.56 Å, order 0.74"], "forming": ["Ir–Si 2.53 Å, order 0.48", "Ir–H 1.93 Å, order 0.19"], "charge_on_the_first_reactants_atoms_e": 0.13, "structure_Å": "Ir 0.00 0.00 0.00; C -0.44 -4.21 0.86; H -1.35 -4.31 0.26; H 0.40 -4.59 0.27; H -0.55 -4.80 1.78; C -0.23 -2.74 1.14; O 0.01 -2.05 0.09; C -0.30 -2.27 2.45; H -0.49 -3.01 3.23; C -0.01 -0.95 2.89; C 0.10 -0.67 4.37; H 1.11 -0.32 4.59; H -0.60 0.14 4.63; H -0.12 -1.56 4.98; O 0.18 0.05 2.14; C 0.85 -0.07 -1.65; O 1.35 -0.15 -2.67; C -0.01 1.87 -0.08; O -0.03 3.00 -0.10; Cl -3.26 1.36 -1.17; Si -2.38 -0.43 -0.74; H -1.79 -0.25 0.70; H -2.00 -1.07 -2.00; Cl -3.84 -1.75 -0.06"}]}], "rates": {"°C": [100, 200, 300, 400], "log10_rate_constant_cm3_per_molecule_and_s": {"ωB97M-V": [-22.1, -20.6, -19.7, -19.0], "PW6B95-D3(BJ)": [-22.6, -21.1, -20.0, -19.3], "PBE0-D3(BJ)": [-21.2, -20.0, -19.1, -18.5], "r²SCAN-D4": [-21.3, -20.0, -19.2, -18.5], "range": [1.4, 1.1, 0.9, 0.8]}, "ωB97M-V_log10_chance_per_collision": [-12.5, -11.1, -10.2, -9.5], "ωB97M-V_limited_at_300_°C_by": "a saddle", "ωB97M-V_tunnelling_factor_at_the_highest_saddle": [1.0, 1.0, 1.0, 1.0]}, "doubts": ["A single product has to lose its energy in collisions, so at a reactor's low pressure the rate can be far lower, or the product may fall apart in another way."], "run_times": ["search over shapes, conformers and spins, with the learned potential OrbMol-v2, 3 runs (5 to 24 atoms): 13 to 210 s each on 4 vCPUs (AMD EPYC, Intel Xeon).", "ωB97X-D3(BJ) relaxations and vibrations, and single points in four functionals, in PySCF, 2 runs (19 to 24 atoms): 1,615 to 7,315 s each on 16 vCPUs (AMD EPYC).", "ωB97X-D3(BJ) relaxations and vibrations, and single points in four functionals, in PySCF (5 atoms): 66 s on 4 vCPUs (AMD EPYC).", "search for a reaction's path, with the learned potential OrbMol-v2, 2 runs (24 atoms): 1,022 to 2,047 s each on 16 vCPUs (AMD EPYC).", "ωB97X-D3(BJ) saddle search and vibrations, and single points in four functionals, in PySCF (24 atoms): 4,108 s on 16 vCPUs (AMD EPYC)."]}